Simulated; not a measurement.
{"series": "The wires of ZrN (rock salt) along [111]", "what_changes": "the diameter, and with it the cross-section's shape and any surplus element", "about": "These values are gathered from the members' own records, and the series may have further members that aren't given here. A pair of members is compared in the methods that have both. The methods disagree on it if two put it in opposite orders, each by more than any stated margin, and it's otherwise too close to tell if one is within that margin. Signs are counted likewise. A percentage is null where the mean size is within the margin. Agreement between methods doesn't show that they're right.", "quantities": [{"quantity": "the ballistic conductance per area along [111], in 1/(fΩ m²)", "methods_and_checks": ["Plane-wave DFT in VASP, for perfect, free-standing cuts through the crystal, relaxed in r²SCAN in their shortest repeat, and scaled to each other method's lattice. Sizes are nominal. The ballistic conductance counts the open channels at 300 K, and isn't a resistivity. It hasn't been checked against measurements."], "members": [{"member": "0.44 nm, of Zr5N5", "note": "It has moments in r²SCAN, unlike the bulk in these runs. r²SCAN tends to overestimate a metal's moments, so they may be too large or spurious. In r²SCAN, PBEsol and RPBE it has a gap, so only thermal carriers conduct, and their number is very unsure, as these functionals usually underestimate gaps. The work function is then counted from within that gap.", "r²SCAN": 0.0, "PBEsol": 0.0041, "RPBE": 0.0009}, {"member": "0.62 nm, of Zr10N10", "note": "It has moments in r²SCAN, unlike the bulk in these runs. r²SCAN tends to overestimate a metal's moments, so they may be too large or spurious. In r²SCAN two starts ended in different states of the spins, and this is the lowest that we found. In r²SCAN, PBEsol and RPBE it has a gap, so only thermal carriers conduct, and their number is very unsure, as these functionals usually underestimate gaps. The work function is then counted from within that gap.", "r²SCAN": 0.0189, "PBEsol": 0.0524, "RPBE": 0.0466}], "agreement": {"margin": 0.03, "all methods": {"on_each_member's_sign": {"agree": 0, "disagree": 0, "too_close_to_tell": 2}, "on_each_pair's_order": {"agree": 0, "disagree": 0, "too_close_to_tell": 1}}, "PBEsol against r²SCAN": {"on_each_member's_sign": {"agree": 0, "disagree": 0, "too_close_to_tell": 2}, "on_each_pair's_order": {"agree": 0, "disagree": 0, "too_close_to_tell": 1}, "mean_difference": 0.0188, "mean_absolute_difference_as_percent_of_the_mean_size": null, "mean_absolute_difference_in_changes_between_members_as_percent_of_their_mean_size": null}, "RPBE against r²SCAN": {"on_each_member's_sign": {"agree": 0, "disagree": 0, "too_close_to_tell": 2}, "on_each_pair's_order": {"agree": 0, "disagree": 0, "too_close_to_tell": 1}, "mean_difference": 0.0143, "mean_absolute_difference_as_percent_of_the_mean_size": null, "mean_absolute_difference_in_changes_between_members_as_percent_of_their_mean_size": null}}}, {"quantity": "the excess energy over the bulk and any surplus element, for the nominal surface, in J/m²", "methods_and_checks": ["Plane-wave DFT in VASP, for perfect, free-standing cuts through the crystal, relaxed in r²SCAN in their shortest repeat, and scaled to each other method's lattice. Sizes are nominal. The ballistic conductance counts the open channels at 300 K, and isn't a resistivity. It hasn't been checked against measurements."], "members": [{"member": "0.44 nm, of Zr5N5", "note": "It has moments in r²SCAN, unlike the bulk in these runs. r²SCAN tends to overestimate a metal's moments, so they may be too large or spurious. In r²SCAN, PBEsol and RPBE it has a gap, so only thermal carriers conduct, and their number is very unsure, as these functionals usually underestimate gaps. The work function is then counted from within that gap.", "r²SCAN": 2.76, "PBEsol": 2.94, "RPBE": 2.27}, {"member": "0.62 nm, of Zr10N10", "note": "It has moments in r²SCAN, unlike the bulk in these runs. r²SCAN tends to overestimate a metal's moments, so they may be too large or spurious. In r²SCAN two starts ended in different states of the spins, and this is the lowest that we found. In r²SCAN, PBEsol and RPBE it has a gap, so only thermal carriers conduct, and their number is very unsure, as these functionals usually underestimate gaps. The work function is then counted from within that gap.", "r²SCAN": 2.68, "PBEsol": 2.87, "RPBE": 2.23}], "agreement": {"margin": 0.03, "all methods": {"on_each_member's_sign": {"agree": 2, "disagree": 0}, "on_each_pair's_order": {"agree": 1, "disagree": 0}}, "PBEsol against r²SCAN": {"on_each_member's_sign": {"agree": 2, "disagree": 0}, "on_each_pair's_order": {"agree": 1, "disagree": 0}, "mean_difference": 0.185, "mean_absolute_difference_as_percent_of_the_mean_size": 6.8, "mean_absolute_difference_in_changes_between_members_as_percent_of_their_mean_size": 12.5}, "RPBE against r²SCAN": {"on_each_member's_sign": {"agree": 2, "disagree": 0}, "on_each_pair's_order": {"agree": 1, "disagree": 0}, "mean_difference": -0.47, "mean_absolute_difference_as_percent_of_the_mean_size": 17.3, "mean_absolute_difference_in_changes_between_members_as_percent_of_their_mean_size": 50.0}}}]}